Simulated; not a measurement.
{"material": "P6₃/mmc Ti(10-11) on P-4m2 AlInP₂(100) [zincblende (110)]", "family": "metals on semiconductors and insulators", "design": {"substrate": "AlInP2", "film": "Ti", "fit": 1}, "method": "One abrupt interface between two stoichiometric slabs in vacuum, at 0 K, with the film strained to the substrate. Indices are on the axes of each space group's standard setting. Each crystal was relaxed beforehand in r²SCAN+rVV10 in VASP. The learned potential PET-MAD ranked its faces and endings, and with D3 chose the arrangement, and but for magnetic metals and some other magnets set the film's thinning and inner displacements and each slab's far face, which DFT holds as they are. r²SCAN+rVV10 in our DFT code (PAW, 480 eV, dipole correction) relaxed up to 6 Å on each side of the interface, and the same atoms of each slab alone, for up to three pairs of endings. The values are those of the pair with the highest work of separation less the cost of its two cuts, which is the potential's less what the bare slabs gain in DFT. Band edges are those of the unstrained bulk crystals in HSE06, plus any spin–orbit shift from r²SCAN in VASP, lined up by the atoms' potentials in each slab's middle, and followed to the interface along any field there.", "check_against_measurements": {"summary": "The barriers were compared with published measurements on 249 pairs, whatever face was measured and with a pair's two barriers related by its measured gap, and were 0.45 eV off for electrons and 0.53 for holes (root mean square), with the largest misses on wide gaps. Their differences between two substrates under one metal beat predicting none, though for electrons only narrowly without the gaps of over 5 eV, but those between two metals on one substrate didn't: they were 0.44 eV off against 0.38, though 70% of those measured at 0.2 eV or more had the right sign. The works were compared with those of 62 pairs, mostly from liquid drops on ceramics or glass and then raised by 28% (the median by which the solid metals' calculated surface energies exceed their liquids' measured surface tensions), and were 0.76 J/m² too high on average, most of all on nitrides, SiC and diamond, and their differences were worse than predicting none (1.04 against 0.54 J/m²). The dipole is unchecked. Where two metals' barriers were calculated to differ by 0.65 eV or more, the measured difference was typically a third of that, so a ranking of metals is the calculation's, and may not hold in real contacts. The 25 electron barriers that were calculated at 0.6 eV or less, with 1.5 eV or more for holes, were 0.5 eV too low on average. About a fifth of the library was added after this comparison: most of its magnets, ordered alloys and semimetals, every crystal of over 24 atoms, and those with Pr, Nd or a noble gas. Eleven electron barriers with those metals, seven of them Cr's, were then 0.77 eV off, or 0.43 without Cr on BN, which was 2.2 eV too low. Three more were stopped unfinished.", "properties": {"electron barrier": {"bar": "missed, with an error in a change of substrate of 0.63 eV, against a bar of 0.40 and 1.31 for predicting no change", "least_change_taken_as_resolved": "0.65 eV"}, "hole barrier": {"bar": "missed, with an error in a change of substrate of 0.80 eV, against a bar of 0.40 and 1.71 for predicting no change", "least_change_taken_as_resolved": "0.8 eV"}}, "failed": {"a barrier's change between two metals on one substrate": "an error of 0.44 eV, against a bar of 0.40 and 0.38 for predicting no change", "work of separation": "an error in a change of 1.04 J/m², against a bar of 0.45 and 0.54 for predicting no change"}}, "known_limit": "Against measurements of liquid metals on crystals with a gap, this method's works of separation did worse than predicting no change. They are those of ideal, clean faces, and can be many times the measured ones, above all on diamond, SiC and nitrides.", "warnings": ["Under this face, AlInP₂'s ordered cell has planes with unlike shares of In and Al, where a random alloy's are alike. So its bare levels and the values belong to this ordering and ending, and needn't be the alloy's.", "AlInP₂ is a small ordered cell, which stands for a crystal whose mixed atoms are usually disordered. Its gap and band edges may differ from a random one's by a few tenths of an eV.", "Nothing tests how far the two crystals would react in time, or whether this interface could be grown. Other faces, endings or oxygen contents can give very different values."], "caution": "Some of these results are doubtful; see the notes after them.", "substrate": {"formula": "AlInP2", "space_group": "P-4m2", "lattice_lengths_A": [4.0, 4.0, 5.688], "face": "(100)", "cells_in_the_ending": 1, "outer_planes_before_relaxing": "AlP, InP at 2.0 Å", "on_the_relaxed_bare_face": "each element's outermost atom lies at a depth of 0.0 Å for P, 0.7 Å for Al and 2.1 Å for In", "hse06_gap_eV": 2.19, "r2scan_rvv10_gap_without_spin_orbit_coupling_eV": 1.84, "spin_orbit_coupling_included": true, "bare_ionisation_energy_eV": 5.94, "bare_electron_affinity_eV": 3.76}, "film": {"formula": "Ti", "space_group": "P6_3/mmc", "lattice_lengths_A": [2.93, 2.93, 4.638], "face": "(10-11)", "cells_in_the_ending": 1, "outer_planes_before_relaxing": "Ti, Ti at 0.4 Å, Ti at 2.2 Å, Ti at 2.6 Å", "note": "The lattice lengths are the unstrained crystal's, and the bare levels the strained film's.", "bare_work_function_eV": 4.15}, "fit": "6 cells of Ti(10-11) on 4 of AlInP₂(100), with [1-10-1] along [011], in 91.0 Å² and 152 atoms; the film is strained by +1.4% and −3.4% in the plane and +1.2% along its normal", "values": {"electron_barrier_eV": 1.31, "hole_barrier_eV": 0.88, "work_of_separation_J_per_m2": 2.82, "shortest_distance_across_A": 2.41, "interface_dipole_eV": -0.92}, "standard_errors": {"work_of_separation_J_per_m2": 0.01, "electron_barrier_eV": 0.27, "hole_barrier_eV": 0.27, "interface_dipole_eV": 0.35, "shortest_distance_across_A": 0.02}, "definitions": {"electron_barrier_eV": "The substrate's conduction edge less the Fermi level.", "hole_barrier_eV": "The Fermi level less the substrate's valence edge.", "work_of_separation_J_per_m2": "The energy to part the interface into two relaxed slabs, with the film still strained.", "shortest_distance_across_A": "The shortest distance between an atom of the substrate and one of the film.", "interface_dipole_eV": "How far joining raises the film's levels against the substrate's, from where a common vacuum level puts them.", "standard_errors": "Rough allowances for tied endings, a field in a slab, charge in r²SCAN's bands or a semimetal's gap on the k-mesh. They aren't statistical, and leave out the method's own error."}, "search": ["the learned potential PET-MAD, with D3's dispersion, relaxed 32 placings of 2 pairs of endings, and has a work of separation of 2.95 J/m² for this one", "AlInP₂ ends, before relaxing and in one cell of its face, in AlP, InP at 2.0 Å", "Ti ends, before relaxing and in one cell of its face, in Ti, Ti at 0.4 Å, Ti at 2.2 Å, Ti at 2.6 Å", "AlInP₂'s indices are on its ordered cell's axes, and its (100) is the (110) face of its parent zincblende"], "other_endings": ["in the same DFT with AlInP₂ ending in InP, AlP at 2.0 Å, which ranks 0.03 J/m² behind: electron barrier 0.77 eV, hole barrier 1.41 eV, dipole −0.21 eV and work of separation 2.79 J/m², with a bare ionisation energy of 5.77 eV for AlInP₂ and Ti–P nearest across (its joined cell's furthest atom, of P, moved 1.27 Å; less sure, for a rearranged joined cell and the start of a reaction or of mixing)", "another pair of endings ties with the first, in this ranking or in the potential's alone, so its values could have come first"], "bonding": "shortest distance across 2.41 Å (Ti–P, the film's atom first); contacts within 1.17 times their covalent radii and 0.7 Å of both atoms' shortest: Ti–P 19.8 per nm² at 2.41–2.90 Å, Ti–Al 17.6 per nm² at 2.61–3.20 Å, Ti–In 2.2 per nm² at 2.99–3.11 Å", "structure": {"cell_A": [[4.0, 5.688, 0.0], [-11.999, 5.688, 0.0], [0.0, 0.0, 44.8]], "symbols": "In P Al P In P Al P In P Al P In P Al P In P Al P In P Al P In P Al P In P Al P In P Al P In P Al P In P Al P In P Al P In P Al P In P Al P In P Al P In P Al P In P Al P In P Al P In P Al P In P Al P Ti Ti Ti Ti Ti Ti Ti Ti Ti Ti Ti Ti Ti Ti Ti Ti Ti Ti Ti Ti Ti Ti Ti Ti Ti Ti Ti Ti Ti Ti Ti Ti Ti Ti Ti Ti Ti Ti Ti Ti Ti Ti Ti Ti Ti Ti Ti Ti Ti Ti Ti Ti Ti Ti Ti Ti Ti Ti Ti Ti Ti Ti Ti Ti Ti Ti Ti Ti Ti Ti Ti Ti", "substrate_atoms": 80, "positions_from_the_learned_potential_A": [[-8.01, 5.27, 7.35], [-6.0, 9.63, 6.77], [-6.0, 8.51, 8.86], [-8.0, 7.22, 8.91], [-8.0, 5.67, 10.95], [-6.0, 9.79, 10.9], [-6.0, 8.53, 12.91], [-8.0, 7.24, 12.91], [-8.0, 5.69, 14.91], [-6.0, 9.83, 14.91], [-6.0, 8.53, 16.91], [-8.0, 7.24, 16.91], [-8.0, 5.69, 18.91], [-6.0, 9.83, 18.91], [-5.95, 8.39, 20.83], [-7.99, 7.2, 21.0], [-8.0, 5.9, 23.29], [-5.88, 9.89, 22.6], [-5.85, 9.6, 24.87], [-8.15, 8.97, 25.44], [-4.01, 5.27, 7.35], [-6.0, 3.94, 6.77], [-2.0, 8.51, 8.86], [-4.0, 7.22, 8.91], [-4.0, 5.67, 10.95], [-6.0, 4.11, 10.9], [-2.0, 8.53, 12.91], [-4.0, 7.24, 12.91], [-4.0, 5.69, 14.91], [-6.0, 4.14, 14.91], [-2.0, 8.53, 16.91], [-4.0, 7.24, 16.91], [-4.0, 5.69, 18.91], [-6.0, 4.14, 18.91], [-2.1, 8.55, 20.91], [-3.97, 7.08, 21.1], [-3.94, 5.62, 23.42], [-6.05, 4.23, 22.84], [-5.96, 3.17, 24.92], [-4.77, 7.61, 25.94], [-8.01, 10.95, 7.35], [1.99, 3.94, 6.77], [-10.0, 8.51, 8.86], [-0.0, 1.53, 8.91], [-8.0, 11.36, 10.95], [2.0, 4.11, 10.9], [2.0, 2.84, 12.91], [0.0, 1.55, 12.91], [0.0, 0.0, 14.91], [2.0, 4.14, 14.91], [2.0, 2.84, 16.91], [0.0, 1.55, 16.91], [0.0, 0.0, 18.91], [2.0, 4.14, 18.91], [-9.96, 8.51, 20.88], [0.01, 1.58, 20.87], [-7.96, 11.26, 22.71], [1.87, 4.31, 22.72], [1.51, 3.56, 24.91], [0.48, 1.11, 24.91], [-0.01, 5.27, 7.35], [-2.0, 3.94, 6.77], [-2.0, 2.82, 8.86], [-0.0, 7.22, 8.91], [0.0, 5.67, 10.95], [-2.0, 4.11, 10.9], [-2.0, 2.84, 12.91], [-0.0, 7.24, 12.91], [0.0, 5.69, 14.91], [-2.0, 4.14, 14.91], [-2.0, 2.84, 16.91], [-0.0, 7.24, 16.91], [0.0, 5.69, 18.91], [-2.0, 4.14, 18.91], [-1.98, 2.82, 20.84], [-0.05, 7.35, 20.84], [-0.13, 5.86, 22.81], [-1.95, 4.09, 22.79], [-1.11, 3.15, 24.76], [-0.35, 6.95, 25.19], [-7.19, 7.7, 38.03], [-9.83, 8.51, 37.65], [-11.12, 6.53, 35.97], [-8.43, 7.38, 35.54], [1.69, 2.62, 33.67], [-7.63, 9.13, 33.32], [-8.82, 7.22, 31.43], [0.44, 2.36, 31.11], [-8.0, 9.02, 29.39], [-9.82, 7.04, 28.67], [0.15, 2.29, 27.07], [2.45, 4.06, 27.3], [-1.19, 4.85, 38.03], [-3.83, 5.66, 37.65], [-5.12, 3.69, 35.97], [-2.43, 4.54, 35.54], [-4.3, 5.47, 33.67], [-1.63, 6.28, 33.32], [-2.82, 4.38, 31.43], [-5.48, 5.19, 31.15], [-1.93, 6.07, 29.04], [-4.18, 4.45, 28.87], [-5.47, 5.34, 26.61], [-2.77, 6.3, 26.17], [-7.85, 10.54, 38.03], [1.5, 5.66, 37.65], [0.22, 3.69, 35.97], [2.9, 4.54, 35.54], [1.03, 5.47, 33.67], [-0.3, 0.59, 33.32], [2.51, 4.38, 31.43], [-0.23, 5.2, 31.14], [-0.49, 0.43, 29.14], [1.01, 3.98, 29.13], [-0.34, 5.01, 26.8], [1.97, 6.61, 26.2], [-1.85, 7.7, 38.03], [-4.5, 8.51, 37.65], [-5.78, 6.53, 35.97], [-3.1, 7.38, 35.54], [-4.97, 8.31, 33.67], [-6.3, 3.44, 33.32], [-3.49, 7.22, 31.43], [-6.1, 8.02, 31.04], [-6.75, 3.41, 29.3], [-4.54, 7.27, 28.52], [-6.82, 7.98, 27.14], [-7.99, 4.08, 26.88], [-0.52, 2.01, 38.03], [-3.16, 2.82, 37.65], [-0.45, 6.53, 35.97], [-1.76, 1.69, 35.54], [-3.64, 2.62, 33.67], [-0.97, 3.44, 33.32], [-2.15, 1.53, 31.43], [-4.77, 2.36, 30.89], [-1.65, 3.27, 29.07], [0.8, 6.78, 28.81], [-1.15, 8.07, 27.33], [-3.06, 3.56, 26.43], [-6.52, 4.85, 38.03], [-9.16, 5.66, 37.65], [-6.45, 9.38, 35.97], [-7.76, 4.54, 35.54], [-9.64, 5.47, 33.67], [-6.97, 6.28, 33.32], [-8.15, 4.38, 31.43], [-10.82, 5.19, 31.17], [-7.13, 6.02, 29.02], [-5.49, 9.93, 28.97], [-7.16, 10.89, 26.86], [-9.13, 6.76, 25.92]], "relaxed_positions_A": [[-8.01, 5.27, 7.35], [-6.0, 9.63, 6.77], [-6.0, 8.51, 8.86], [-8.0, 7.22, 8.91], [-8.0, 5.67, 10.95], [-6.0, 9.79, 10.9], [-6.0, 8.53, 12.91], [-8.0, 7.24, 12.91], [-8.0, 5.69, 14.91], [-6.0, 9.83, 14.91], [-6.0, 8.53, 16.91], [-8.0, 7.24, 16.91], [-8.0, 5.69, 18.91], [-6.0, 9.83, 18.91], [-5.93, 8.4, 20.84], [-7.98, 7.21, 21.0], [-8.03, 5.99, 23.33], [-5.84, 9.9, 22.62], [-5.78, 9.62, 24.9], [-8.07, 8.95, 25.43], [-4.01, 5.27, 7.35], [-6.0, 3.94, 6.77], [-2.0, 8.51, 8.86], [-4.0, 7.22, 8.91], [-4.0, 5.67, 10.95], [-6.0, 4.11, 10.9], [-2.0, 8.53, 12.91], [-4.0, 7.24, 12.91], [-4.0, 5.69, 14.91], [-6.0, 4.14, 14.91], [-2.0, 8.53, 16.91], [-4.0, 7.24, 16.91], [-4.0, 5.69, 18.91], [-6.0, 4.14, 18.91], [-2.11, 8.56, 20.91], [-3.97, 7.07, 21.11], [-3.92, 5.59, 23.48], [-6.07, 4.26, 22.85], [-6.04, 3.04, 24.81], [-4.72, 7.57, 25.94], [-8.01, 10.95, 7.35], [1.99, 3.94, 6.77], [-10.0, 8.51, 8.86], [-0.0, 1.53, 8.91], [-8.0, 11.36, 10.95], [2.0, 4.11, 10.9], [2.0, 2.84, 12.91], [0.0, 1.55, 12.91], [0.0, 0.0, 14.91], [2.0, 4.14, 14.91], [2.0, 2.84, 16.91], [0.0, 1.55, 16.91], [0.0, 0.0, 18.91], [2.0, 4.14, 18.91], [-9.96, 8.51, 20.87], [0.02, 1.57, 20.88], [-7.95, 11.24, 22.71], [1.87, 4.3, 22.74], [1.57, 3.39, 24.86], [0.52, 1.06, 24.94], [-0.01, 5.27, 7.35], [-2.0, 3.94, 6.77], [-2.0, 2.82, 8.86], [-0.0, 7.22, 8.91], [0.0, 5.67, 10.95], [-2.0, 4.11, 10.9], [-2.0, 2.84, 12.91], [0.0, 7.24, 12.91], [0.0, 5.69, 14.91], [-2.0, 4.14, 14.91], [-2.0, 2.84, 16.91], [0.0, 7.24, 16.91], [0.0, 5.69, 18.91], [-2.0, 4.14, 18.91], [-1.98, 2.83, 20.84], [-0.05, 7.36, 20.84], [-0.12, 5.88, 22.82], [-1.92, 4.08, 22.81], [-1.16, 3.1, 24.79], [-0.29, 6.96, 25.23], [-7.23, 7.71, 38.09], [-9.87, 8.51, 37.71], [-11.16, 6.54, 36.03], [-8.47, 7.39, 35.6], [1.65, 2.63, 33.73], [-7.67, 9.13, 33.38], [-8.86, 7.23, 31.49], [0.43, 2.37, 31.12], [-8.01, 9.07, 29.42], [-9.84, 7.05, 28.78], [0.18, 2.31, 27.07], [2.53, 3.92, 27.29], [-1.23, 4.86, 38.09], [-3.87, 5.67, 37.71], [-5.16, 3.7, 36.03], [-2.47, 4.55, 35.6], [-4.34, 5.47, 33.73], [-1.67, 6.29, 33.38], [-2.86, 4.39, 31.49], [-5.51, 5.23, 31.21], [-1.95, 6.1, 29.19], [-4.14, 4.38, 28.91], [-5.46, 5.29, 26.62], [-2.76, 6.2, 26.31], [-7.89, 10.55, 38.09], [1.46, 5.67, 37.71], [0.18, 3.7, 36.03], [2.86, 4.55, 35.6], [0.99, 5.47, 33.73], [-0.34, 0.6, 33.38], [2.47, 4.39, 31.49], [-0.24, 5.19, 31.18], [-0.58, 0.45, 29.13], [1.07, 4.07, 29.13], [-0.33, 5.01, 26.86], [2.04, 6.53, 26.37], [-1.89, 7.71, 38.09], [-4.54, 8.51, 37.71], [-5.82, 6.54, 36.03], [-3.14, 7.39, 35.6], [-5.01, 8.32, 33.73], [-6.34, 3.45, 33.38], [-3.53, 7.23, 31.49], [-6.18, 8.02, 31.09], [-6.7, 3.42, 29.37], [-4.53, 7.2, 28.62], [-6.74, 7.98, 27.2], [-7.91, 4.01, 26.94], [-0.56, 2.02, 38.09], [-3.2, 2.83, 37.71], [-0.49, 6.54, 36.03], [-1.8, 1.7, 35.6], [-3.68, 2.63, 33.73], [-1.01, 3.45, 33.38], [-2.19, 1.54, 31.49], [-4.84, 2.35, 31.09], [-1.52, 3.32, 29.13], [0.69, 6.97, 28.94], [-1.26, 8.09, 27.23], [-2.99, 3.47, 26.61], [-6.56, 4.86, 38.09], [-9.2, 5.67, 37.71], [-6.49, 9.39, 36.03], [-7.8, 4.55, 35.6], [-9.68, 5.47, 33.73], [-7.01, 6.29, 33.38], [-8.19, 4.39, 31.49], [-10.88, 5.24, 31.18], [-7.11, 6.01, 29.06], [-5.46, 9.89, 29.0], [-7.13, 10.87, 26.93], [-9.05, 6.71, 26.05]], "largest_force_eV_per_A": 0.069}, "notes_on_the_results": {"warnings": ["The joined cell has rearranged, moving an atom of P in AlInP₂ by 1.8 Å, and another search could end elsewhere.", "The crystals have begun to react or mix, and the values include that. These atoms have lost at least half of their shortest bonds to their own crystal, and are bonded to the other: 1 P of AlInP₂ (from In to Ti)."]}, "run_times": ["structure search with the learned potential PET-MAD and D3 (152 atoms): 551 s on 16 vCPUs (AMD EPYC).", "r²SCAN+rVV10 potentials and edges of a bulk crystal in our DFT code (4 atoms): 5 s on 16 vCPUs (AMD EPYC).", "HSE06 band edges of a bulk crystal in our DFT code (4 atoms): 7 s on 16 vCPUs (AMD EPYC).", "r²SCAN+rVV10 relaxation of a slab in our DFT code, 5 runs (72 to 152 atoms): 25 to 828 s each on 16 vCPUs (AMD EPYC, Intel Xeon).", "r²SCAN+rVV10 single point of a slab in our DFT code, 2 runs (152 atoms): 398 to 431 s each on 60 vCPUs (Intel Xeon).", "r²SCAN+rVV10 single point of a slab in our DFT code, 3 runs (72 to 80 atoms): 115 to 269 s each on 16 vCPUs (AMD EPYC)."]}